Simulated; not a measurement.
{"material": "Fm-3m PbSe(110) on Fd-3m C(110)", "family": "junctions of semiconductors and insulators", "design": {"substrate": "C", "film": "PbSe", "fit": 1}, "method": "One abrupt interface between two stoichiometric slabs in vacuum, at 0 K, with the film strained to the substrate. Indices are on the axes of each space group's standard setting. Each crystal was relaxed beforehand in r²SCAN+rVV10 in VASP. The learned potential PET-MAD ranked its faces and endings, and with D3 chose the arrangement, and but for magnetic metals and some other magnets set the film's thinning and inner displacements and each slab's far face, which DFT holds as they are. r²SCAN+rVV10 in our DFT code (PAW, 480 eV, dipole correction) relaxed up to 6 Å on each side of the interface, and the same atoms of each slab alone, for up to three pairs of endings. The values are those of the pair with the highest work of separation less the cost of its two cuts, which is the potential's less what the bare slabs gain in DFT. A bare slab of diamond, Si, Ge or SiC is then run again, as a single point, from alternating spins on its atoms that lack a fourth neighbour. If that lowers it by over 0.02 J/m², the joined cell is run from the same start. A cell that spin lowers by over 0.005 J/m², and leaves with a force of over 0.3 eV/Å, is relaxed again with it, and each cell's lowest state counts. That is done for the first pair of endings, and for any other that trails it by less than the first's bare slabs gain plus 0.15 J/m², and their ranking then counts each joined cell's gain too. Band edges are those of the unstrained bulk crystals in HSE06, plus any spin–orbit shift, lined up by the atoms' potentials in each slab's middle, and followed to the interface along any field there. The spin–orbit shifts of PbSe are HSE06's own, on that build. They're how far the whole zone's edges move, against the mean potential, when the coupling is turned on.", "check_against_measurements": {"summary": "The valence offsets were compared with published measurements on 103 pairs, whatever face was measured, and the conduction offsets on 40, many of them derived from measured gaps. They were 0.91 and 0.93 eV off (root mean square). Half of the valence offsets were within 0.38 eV, but 19 missed by over 1 eV, and the worst by 3.9 eV. Sorted afterwards, those with a face that is said to be made neutral by a partly filled plane, or with a warning of a field, did no better than predicting no change, and those with a gap of over 6 eV were about 1.2 eV off. The work and the dipole are unchecked. About a fifth of the library was added after this comparison: most of its magnets, ordered alloys and semimetals, every crystal of over 24 atoms, and those with Pr, Nd or a noble gas.", "properties": {"valence offset": {"bar": "missed, with a mean error in a change of 0.92 eV, against a bar of 0.35 and 1.76 for predicting no change", "least_change_taken_as_resolved": "0.95 eV"}, "conduction offset": {"bar": "missed, with a mean error in a change of 0.70 eV, against a bar of 0.35 and 1.42 for predicting no change", "least_change_taken_as_resolved": "0.95 eV"}}}, "known_limit": "Our DFT code often warns that a k-mesh, which is shifted off Γ, lacks the crystal's symmetry. For 107 bulk crystals with that warning, the HSE06 gaps were within 0.1 eV of VASP's. Its effect on the slabs is untested.", "warnings": ["Nothing tests how far the two crystals would react in time, or whether this interface could be grown. Other faces, endings or oxygen contents can give very different values."], "caution": "Some of these results are doubtful; see the notes after them.", "substrate": {"formula": "C", "space_group": "Fd-3m", "lattice_lengths_A": [3.559, 3.559, 3.559], "face": "(110)", "cells_in_the_ending": 1, "outer_planes_before_relaxing": "C₂, C₂ at 1.3 Å, C₂ at 2.5 Å", "hse06_gap_eV": 5.3, "r2scan_rvv10_gap_without_spin_orbit_coupling_eV": 4.34, "spin_orbit_coupling_included": false, "bare_ionisation_energy_eV": 6.65, "bare_electron_affinity_eV": 1.35}, "film": {"formula": "PbSe", "space_group": "Fm-3m", "lattice_lengths_A": [6.145, 6.145, 6.145], "face": "(110)", "cells_in_the_ending": 1, "outer_planes_before_relaxing": "PbSe, PbSe at 2.2 Å", "on_the_relaxed_bare_face": "each element's outermost atom lies at a depth of 0.0 Å for Se and 0.1 Å for Pb", "note": "The lattice lengths are the unstrained crystal's, and the bare levels the strained film's.", "hse06_gap_eV": 0.15, "r2scan_rvv10_gap_without_spin_orbit_coupling_eV": 0.57, "spin_orbit_coupling_included": true, "bare_ionisation_energy_eV": 4.68, "bare_electron_affinity_eV": 4.53}, "fit": "1 cell of PbSe(110) on 3 of C(110), with [1-10] along [1-1-2], in 26.9 Å² and 94 atoms; the film is strained by +0.3% and +0.3% in the plane and −0.2% along its normal", "values": {"valence_offset_eV": 1.29, "conduction_offset_eV": -3.86, "work_of_separation_J_per_m2": 1.25, "shortest_distance_across_A": 2.05, "interface_dipole_eV": -0.68, "alignment": "straddling (type I), with the lower conduction edge in PbSe and the higher valence edge in PbSe"}, "standard_errors": {}, "definitions": {"valence_offset_eV": "The film's valence edge less the substrate's.", "conduction_offset_eV": "The film's conduction edge less the substrate's.", "work_of_separation_J_per_m2": "The energy to part the interface into two relaxed slabs, with the film still strained.", "shortest_distance_across_A": "The shortest distance between an atom of the substrate and one of the film.", "interface_dipole_eV": "How far joining raises the film's levels against the substrate's, from where a common vacuum level puts them."}, "search": ["the learned potential PET-MAD, with D3's dispersion, relaxed 32 placings, and has a work of separation of 1.46 J/m² for this one", "C ends, before relaxing and in one cell of its face, in C₂, C₂ at 1.3 Å, C₂ at 2.5 Å", "PbSe ends, before relaxing and in one cell of its face, in PbSe, PbSe at 2.2 Å", "the far face of C, away from the interface, is capped with hydrogen, which the count of atoms includes"], "other_endings": [], "bonding": "shortest distance across 2.05 Å (Se–C, the film's atom first); contacts within 1.17 times their covalent radii and 0.7 Å of both atoms' shortest: Se–C 7.4 per nm² at 2.05–2.12 Å, Pb–C 11.2 per nm² at 2.36–2.52 Å", "structure": {"cell_A": [[2.516, 3.559, 0.0], [-5.033, 3.559, 0.0], [0.0, 0.0, 51.2]], "symbols": "C C C C C C C C C C C C C C C C C C C C C C H H C C C C C C C C C C C C C C C C C C C C C C H H C C C C C C C C C C C C C C C C C C C C C C H H Pb Se Pb Se Pb Se Pb Se Pb Se Pb Se Pb Se Pb Se Pb Se Pb Se Pb Se", "substrate_atoms": 72, "positions_from_the_learned_potential_A": [[-1.26, 6.21, 7.79], [-2.52, 5.36, 7.79], [-2.52, 4.44, 9.02], [-1.26, 3.56, 9.02], [-1.26, 6.23, 10.28], [-2.52, 5.34, 10.28], [-2.52, 4.45, 11.53], [-1.26, 3.56, 11.53], [-3.77, 2.67, 12.79], [-2.52, 5.34, 12.79], [-2.52, 4.45, 14.05], [-1.26, 3.56, 14.05], [-3.77, 2.67, 15.31], [-2.52, 5.34, 15.31], [-2.52, 4.45, 16.56], [-1.26, 3.56, 16.56], [-3.78, 2.67, 17.82], [-2.51, 5.34, 17.82], [-2.52, 4.43, 19.1], [-1.26, 3.57, 19.1], [-1.29, 6.23, 20.33], [-2.55, 5.42, 20.31], [-3.78, 3.25, 6.88], [-2.52, 4.76, 6.88], [1.26, 2.65, 7.79], [-0.0, 1.8, 7.79], [-0.0, 0.89, 9.02], [-3.78, 3.56, 9.02], [1.26, 2.67, 10.28], [0.0, 1.78, 10.28], [0.0, 0.89, 11.53], [-3.77, 3.56, 11.53], [1.26, 2.67, 12.79], [0.0, 1.78, 12.79], [-0.0, 0.89, 14.05], [-3.77, 3.56, 14.05], [1.26, 2.67, 15.31], [0.0, 1.78, 15.31], [0.0, 0.89, 16.56], [-3.77, 3.56, 16.56], [1.26, 2.66, 17.81], [0.0, 1.78, 17.81], [0.0, 0.87, 19.07], [-3.77, 3.56, 19.08], [1.26, 2.57, 20.14], [0.04, 1.78, 20.28], [1.26, 3.25, 6.88], [-0.0, 1.2, 6.88], [-1.26, 2.65, 7.79], [-2.52, 1.8, 7.79], [-0.0, 4.44, 9.02], [1.26, 3.56, 9.02], [-1.26, 2.67, 10.28], [0.0, 5.34, 10.28], [0.0, 4.45, 11.53], [1.26, 3.56, 11.53], [-1.26, 2.67, 12.79], [0.0, 5.34, 12.79], [0.0, 4.45, 14.05], [1.26, 3.56, 14.05], [-1.26, 2.67, 15.31], [0.0, 5.34, 15.31], [0.0, 4.45, 16.56], [1.26, 3.56, 16.56], [-1.26, 2.67, 17.82], [-2.52, 1.79, 17.82], [0.0, 4.47, 19.08], [1.25, 3.6, 19.08], [-1.19, 2.64, 20.35], [-2.56, 1.82, 20.36], [-1.26, 3.25, 6.88], [-0.0, 4.76, 6.88], [-0.38, 2.1, 44.29], [-2.66, 3.7, 44.32], [-1.49, 5.55, 42.38], [1.04, 3.76, 42.37], [-0.27, 2.02, 39.98], [-2.68, 3.72, 39.98], [-1.47, 5.54, 37.91], [1.04, 3.76, 37.91], [-0.22, 1.98, 35.74], [-2.73, 3.76, 35.74], [-1.47, 5.54, 33.57], [1.04, 3.76, 33.57], [-0.22, 1.98, 31.4], [-2.73, 3.76, 31.4], [-1.47, 5.54, 29.23], [1.04, 3.76, 29.23], [-0.21, 1.97, 26.9], [-2.72, 3.73, 26.93], [-1.58, 5.62, 24.95], [1.14, 3.7, 24.93], [-3.88, 4.23, 22.13], [-0.41, 3.98, 21.81]], "relaxed_positions_A": [[-1.26, 6.21, 7.79], [-2.52, 5.36, 7.79], [-2.52, 4.44, 9.02], [-1.26, 3.56, 9.02], [-1.26, 6.23, 10.28], [-2.52, 5.34, 10.28], [-2.52, 4.45, 11.53], [-1.26, 3.56, 11.53], [-3.77, 2.67, 12.79], [-2.52, 5.34, 12.79], [-2.52, 4.45, 14.05], [-1.26, 3.56, 14.05], [-3.77, 2.67, 15.31], [-2.52, 5.34, 15.31], [-2.52, 4.45, 16.56], [-1.26, 3.56, 16.56], [-3.77, 2.67, 17.82], [-2.51, 5.33, 17.84], [-2.53, 4.43, 19.11], [-1.26, 3.56, 19.11], [-1.28, 6.23, 20.34], [-2.55, 5.43, 20.33], [-3.78, 3.25, 6.88], [-2.52, 4.76, 6.88], [1.26, 2.65, 7.79], [-0.0, 1.8, 7.79], [-0.0, 0.89, 9.02], [-3.78, 3.56, 9.02], [1.26, 2.67, 10.28], [0.0, 1.78, 10.28], [0.0, 0.89, 11.53], [-3.77, 3.56, 11.53], [1.26, 2.67, 12.79], [0.0, 1.78, 12.79], [0.0, 0.89, 14.05], [-3.77, 3.56, 14.05], [1.26, 2.67, 15.31], [0.0, 1.78, 15.31], [0.0, 0.89, 16.56], [-3.77, 3.56, 16.56], [1.26, 2.65, 17.81], [0.0, 1.77, 17.82], [0.0, 0.86, 19.07], [-3.77, 3.55, 19.09], [1.25, 2.58, 20.16], [0.03, 1.76, 20.28], [1.26, 3.25, 6.88], [-0.0, 1.2, 6.88], [-1.26, 2.65, 7.79], [-2.52, 1.8, 7.79], [-0.0, 4.44, 9.02], [1.26, 3.56, 9.02], [-1.26, 2.67, 10.28], [0.0, 5.34, 10.28], [0.0, 4.45, 11.53], [1.26, 3.56, 11.53], [-1.26, 2.67, 12.79], [0.0, 5.34, 12.79], [0.0, 4.45, 14.05], [1.26, 3.56, 14.05], [-1.26, 2.67, 15.31], [0.0, 5.34, 15.31], [0.0, 4.45, 16.56], [1.26, 3.56, 16.56], [-1.26, 2.67, 17.83], [-2.52, 1.78, 17.83], [-0.0, 4.46, 19.09], [1.25, 3.6, 19.09], [-1.19, 2.62, 20.36], [-2.55, 1.82, 20.37], [-1.26, 3.25, 6.88], [-0.0, 4.76, 6.88], [-0.37, 2.14, 44.22], [-2.64, 3.74, 44.24], [-1.47, 5.59, 42.31], [1.06, 3.8, 42.29], [-0.26, 2.06, 39.91], [-2.66, 3.76, 39.91], [-1.46, 5.58, 37.83], [1.06, 3.8, 37.83], [-0.2, 2.02, 35.66], [-2.72, 3.8, 35.66], [-1.46, 5.58, 33.5], [1.06, 3.8, 33.5], [-0.2, 2.02, 31.33], [-2.72, 3.8, 31.33], [-1.46, 5.58, 29.16], [1.06, 3.8, 29.16], [-0.23, 2.05, 26.83], [-2.75, 3.78, 26.84], [-1.63, 5.63, 24.89], [1.1, 3.81, 24.86], [-3.85, 4.22, 22.12], [-0.36, 3.94, 21.79]], "largest_force_eV_per_A": 0.232}, "spins_of_the_dangling_bonds": ["from a start with alternating spins, and in our DFT code's spheres, the 6 atoms with dangling bonds on C's joining face keep 0.26 µB, of both signs, when it's bare, and next to none in the joined cell", "spin on the dangling bonds of its joining face lowers C's bare slab by 0.30 J/m², once it's relaxed again", "starting the dangling bonds with spin lowers the joined cell by next to nothing"], "notes_on_the_results": {"warnings": ["Alone, the slab of C has states deep in its gap, as a face that isn't fully reconstructed does. Its bare levels, the dipole and the work may therefore be far from a real surface's, and so may the line-up where the crystals hardly bond.", "Spin–orbit coupling may close or invert PbSe's gap, so its edges may be out by a few tenths of an eV.", "The joined cell has rearranged, moving an atom of Se in PbSe by 2.5 Å, and another search could end elsewhere.", "The dangling bonds' spins were started only in the collinear ways that the method names, on structures that were found without them. r²SCAN often favours magnetism too much, and the real face may have none.", "The comparison with measurements had no search of the whole zone, and took every spin–orbit shift from r²SCAN, so it doesn't test how the edges of PbSe are found here."]}, "run_times": ["structure search with the learned potential PET-MAD and D3 (94 atoms): 231 s on 16 vCPUs (Intel Xeon).", "r²SCAN+rVV10 potentials and edges of a bulk crystal in our DFT code, 2 runs (2 atoms): 4 to 7 s each on 16 vCPUs (AMD EPYC).", "HSE06 band edges of a bulk crystal in our DFT code, 2 runs (2 atoms): 4 to 6 s each on 16 vCPUs (AMD EPYC).", "r²SCAN+rVV10 relaxation of a slab in our DFT code, 3 runs (22 to 94 atoms): 69 to 383 s each on 16 vCPUs (AMD EPYC, Intel Xeon).", "r²SCAN+rVV10 single point of a slab in our DFT code, 3 runs (22 to 94 atoms): 23 to 111 s each on 16 vCPUs (Intel Xeon).", "r²SCAN+rVV10 single point of a slab, from further starts of its spins, in our DFT code, 3 runs (72 to 94 atoms): 20 to 190 s each on 16 vCPUs (AMD EPYC, Intel Xeon).", "r²SCAN+rVV10 relaxation of a slab, from further starts of its spins, in our DFT code (72 atoms): 222 s on 16 vCPUs (Intel Xeon).", "HSE06 band edges of C, at listed points and over the zone, in our DFT code (2 atoms): 6 s on 16 vCPUs (AMD EPYC).", "HSE06 band edges of PbSe, at listed points and over the zone, in our DFT code (2 atoms): 9 s on 16 vCPUs (Intel Xeon).", "HSE06 band edges of PbSe over the zone, without and with spin–orbit coupling, each started from r²SCAN, in our DFT code (2 atoms): 41 s on 16 vCPUs (Intel Xeon)."]}